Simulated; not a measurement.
{"film": "amorphous In–Ga–Zn oxide (In:Ga:Zn = 2:1:2)", "defect": "an added N₂ molecule", "series": "N₂ molecules in amorphous In–Ga–Zn oxide (In:Ga:Zn = 2:1:2), from site to site", "method": "Plane-wave PAW DFT in our DFT code, at the one k-point (¼, ¼, ¼) and at the film's own fixed lattice. r²SCAN found the structures, with the middle of a smooth cutoff at 330 eV in the searches and then at 540 eV. HSE06, DD-PBE0 and HISS are single points at those structures, at 510 eV. DD-PBE0 has 1/ε∞ = 0.265 of exact exchange, by the film's calculated ε∞, and HISS is a double range-separated hybrid. An even number of electrons was relaxed without spin, and then tested for a lower magnetic state in r²SCAN, but not in the hybrids. \"HSE06, relaxed\" is no single point, but has each structure converged again in HSE06. At each charge DFT relaxed starting structures about the site. Where a first round of those gave a form of the wanted sort, with an even number of electrons, a learned potential proposed more. The lowest form of that sort was taken, which needn't be the lowest in the cell. Where hops were searched, it then settled, step by step, into any lower minimum that it reaches with its charge kept, either over less than 0.2 eV or, if that minimum is no hop away, by a way no higher than its lowest hop. The film wasn't annealed about it. Only whole, neutral N₂ was searched. The first starts lay within about 3.5 Å of the chosen O, and were followed wherever they relaxed to. No dispersion correction was added, which would lower a molecule's energy in the film. Its turning and rattling are treated as harmonic vibrations, which is crude in a wide void. A formation energy counts from the free molecule at rest. The edges are from a 2×2×2 mesh through Γ. Electrons that spread over more than a quarter of the atoms are the band's, and give no value. Atoms' charges and spins, lengths and harmonic wavenumbers are r²SCAN's, the last with all but the defect's own atoms held. A free energy adds the ideal gases, those atoms' modes and an O₂'s spin states, less the chosen O's three modes for each O of the film that those atoms include or replace, and no other change in the film's vibrations or edges. To see whether the glass itself had relaxed, each of r²SCAN's forms was undone and relaxed, which can miss a gain. A form one hop away wasn't, and may include one. It's the end of a hop that was recorded, and others may end lower. In, Ga and Zn count as bonded to O, F or N within 2.65, 2.35 and 2.5 Å, and to Cl within 0.35 more. Two anions are bonded within 2.1 Å, or 2.3 with Cl. A metal's count of O leaves out an added O₂. Its bond to O is broken or made if it passes that length by 0.15 Å on both sides. Coordinates are in Å from the middle of the defect's anions, or from the O that has most of a lone hole, as are a form's distances to the chosen site and to other forms. The film's change leaves out any atom that is added or taken out, with its bonds.", "film's_making": "The film is modelled by 7 cubic, periodic and stoichiometric cells of 161 atoms, with no surface and no hydrogen of their own. A learned potential cooled each from a melt, at 10 K/ps from 1,900 to 700 K, at no pressure. 1 more of this film's cells was dropped for beginning to crystallise. r²SCAN relaxed the cells to zero pressure, though a cube keeps a shear stress of about 1 GPa, and aged them: it put a vacancy (neutral, and +2) or a proton at each O, or a hydride beside each metal atom, relaxed, undid that and relaxed again, and kept any form that was over 0.04 eV lower with no O–O or metal–metal bond. A wider search can still find lower ones. A sputtered or ALD film isn't made so, and its structure may differ.", "known_errors": "At 30 sites of ten such defects in three compositions, r²SCAN's search was repeated with up to twice the starts and other random shakes. Of their 55 forms, 51 kept their energy within 0.05 eV. The other four differed by 0.3 to 0.5 eV (20 to 35% of r²SCAN's mean gap), two each way, so a search can miss a lower form. In cells four times as large, relaxed again in r²SCAN at the lower cutoff and with no new search, 55 formation energies moved by 0.13 eV, and 39 levels by 0.12 (root mean squares; both about 9% of that gap). Those of charged added O, of two holes and of two trapped electrons moved by up to 0.5. At the same structures, 16 r²SCAN levels differed in VASP by 0.04 eV, and 47 formation energies by 0.08 (root mean squares; 3 and 6% of that gap).", "lab_check": "No energy or level of this defect in an amorphous film was compared with a measurement, so those and their trends with composition are unchecked.", "cell": {"atoms": "In28 Ga14 Zn28 O91", "side_Å": 12.71, "film's_density_g/cm³": 6.03}, "site": "cell 2, site 118, an O that was chosen beside its cell's widest void", "cell's_gap_eV": {"r²SCAN": 1.16, "HSE06": 2.25, "DD-PBE0": 3.09, "HISS": 3.15, "HSE06, relaxed": 2.33}, "charges": [{"charge": "0", "starting_structures": "27", "it_is": "an N₂ molecule", "bonds": ["N–N at 1.098 Å"], "its_anions": [{"atom": "N", "its_metals_(and_how_many_O_each_has)": "none", "Bader_charge_e": -0.06}, {"atom": "N", "its_metals_(and_how_many_O_each_has)": "none", "Bader_charge_e": -0.06}], "from_the_chosen_site_Å": 2.43, "film's_change": {"furthest_move": "O by 0.41 Å"}, "atoms_within_3.5_Å_xyz": "N -0.01 0.50 0.23; N 0.01 -0.50 -0.23; O -1.70 -0.77 -2.12; Zn 2.10 -1.35 -1.34; O 2.17 -1.70 0.70; Zn -1.81 -0.20 2.29; O 2.26 1.81 -0.47; O -2.41 1.30 1.07; O -2.58 -1.32 0.84; In 1.88 -0.48 2.39; O -0.14 0.09 3.10; O -0.64 2.50 -1.74; Zn -1.46 2.75 0.13; O 1.29 -0.30 -2.93; In 1.45 1.83 -2.39; O 1.96 1.57 2.32", "its_own_atoms'_wavenumbers_cm⁻¹": [2344, 305, 243, 192, 153, 127], "formation_energy_eV": {"r²SCAN": 0.77, "HSE06": 1.22, "DD-PBE0": 1.2, "HISS": 1.15, "HSE06, relaxed": 1.21}, "to_add_for_a_free_energy_eV": {"against": "1 bar of N₂", "100 °C": 0.61}}], "note_on_the_runs": "A run of rough relaxations has up to four, with the time of all and the steps of the longest.", "run_times": ["rough r²SCAN relaxations of a search, in our DFT code, 8 runs (161 to 163 atoms): 163 to 1,731 s each on 4 vCPUs (AMD EPYC, Intel Xeon).", "relaxations with a learned potential, and not DFT (163 atoms): 7 s on one shared H100.", "r²SCAN relaxation and single point, in our DFT code (163 atoms): 351 s on 8 vCPUs (AMD EPYC 9755).", "single points in HSE06, DD-PBE0, HISS, with the search for lower states, in our DFT code (163 atoms): 38 s on one H100.", "HSE06 relaxation and single point, in our DFT code (163 atoms): 25 s on one H100.", "r²SCAN force constants by finite differences, in our DFT code, 2 runs (161 to 163 atoms): 441 to 612 s each on 8 vCPUs (AMD EPYC 9755).", "the molecule N₂ in each method, with its modes, in our DFT code (2 atoms): 119 s on 8 vCPUs (AMD EPYC).", "rough r²SCAN relaxations of a search, in our DFT code (161 atoms): 52 s on 8 vCPUs (AMD EPYC).", "r²SCAN relaxation and single point, in our DFT code (161 atoms): 11 s on one H200.", "single points in HSE06, DD-PBE0, HISS, with the search for lower states, in our DFT code (161 atoms): 35 s on one H200.", "HSE06 relaxation and single point, in our DFT code (161 atoms): 22 s on one H200.", "single points in r²SCAN, HSE06, DD-PBE0, HISS, with the search for lower states, in our DFT code (161 atoms): 107 s on one H200.", "single points in HSE06, with the search for lower states, in our DFT code (161 atoms): 33 s on one H200."]}